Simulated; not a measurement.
{"material": "Fm-3m PbSe(110) on P-4m2 Ga₂AsP(112) [zincblende (110)]", "family": "junctions of semiconductors and insulators", "design": {"substrate": "Ga2AsP", "film": "PbSe", "fit": 1}, "method": "One abrupt interface between two stoichiometric slabs in vacuum, at 0 K, with the film strained to the substrate. Indices are on the axes of each space group's standard setting. Each crystal was relaxed beforehand in r²SCAN+rVV10 in VASP. The learned potential PET-MAD ranked its faces and endings, and with D3 chose the arrangement, and but for magnetic metals and some other magnets set the film's thinning and inner displacements and each slab's far face, which DFT holds as they are. r²SCAN+rVV10 in our DFT code (PAW, 480 eV, dipole correction) relaxed up to 6 Å on each side of the interface, and the same atoms of each slab alone, for up to three pairs of endings. The values are those of the pair with the highest work of separation less the cost of its two cuts, which is the potential's less what the bare slabs gain in DFT. Band edges are those of the unstrained bulk crystals in HSE06, plus any spin–orbit shift, lined up by the atoms' potentials in each slab's middle, and followed to the interface along any field there. The spin–orbit shifts of PbSe are HSE06's own, on that build. They're how far the whole zone's edges move, against the mean potential, when the coupling is turned on. The spin–orbit shifts of Ga₂AsP are from r²SCAN in VASP.", "check_against_measurements": {"summary": "The valence offsets were compared with published measurements on 103 pairs, whatever face was measured, and the conduction offsets on 40, many of them derived from measured gaps. They were 0.91 and 0.93 eV off (root mean square). Half of the valence offsets were within 0.38 eV, but 19 missed by over 1 eV, and the worst by 3.9 eV. Sorted afterwards, those with a face that is said to be made neutral by a partly filled plane, or with a warning of a field, did no better than predicting no change, and those with a gap of over 6 eV were about 1.2 eV off. The work and the dipole are unchecked. About a fifth of the library was added after this comparison: most of its magnets, ordered alloys and semimetals, every crystal of over 24 atoms, and those with Pr, Nd or a noble gas.", "properties": {"valence offset": {"bar": "missed, with a mean error in a change of 0.92 eV, against a bar of 0.35 and 1.76 for predicting no change", "least_change_taken_as_resolved": "0.95 eV"}, "conduction offset": {"bar": "missed, with a mean error in a change of 0.70 eV, against a bar of 0.35 and 1.42 for predicting no change", "least_change_taken_as_resolved": "0.95 eV"}}}, "known_limit": "Our DFT code often warns that a k-mesh, which is shifted off Γ, lacks the crystal's symmetry. For 107 bulk crystals with that warning, the HSE06 gaps were within 0.1 eV of VASP's. Its effect on the slabs is untested.", "warnings": ["Ga₂AsP is a small ordered cell, which stands for a crystal whose mixed atoms are usually disordered. Its gap and band edges may differ from a random one's by a few tenths of an eV.", "Nothing tests how far the two crystals would react in time, or whether this interface could be grown. Other faces, endings or oxygen contents can give very different values."], "caution": "Some of these results are doubtful; see the notes after them.", "substrate": {"formula": "Ga2AsP", "space_group": "P-4m2", "lattice_lengths_A": [3.912, 3.912, 5.561], "face": "(112)", "cells_in_the_ending": 1, "outer_planes_before_relaxing": "Ga₂AsP, Ga₂AsP at 2.0 Å", "on_the_relaxed_bare_face": "each element's outermost atom lies at a depth of 0.0 Å for As, 0.1 Å for P and 0.7 Å for Ga", "hse06_gap_eV": 1.76, "r2scan_rvv10_gap_without_spin_orbit_coupling_eV": 1.45, "spin_orbit_coupling_included": true, "bare_ionisation_energy_eV": 5.39, "bare_electron_affinity_eV": 3.63}, "film": {"formula": "PbSe", "space_group": "Fm-3m", "lattice_lengths_A": [6.145, 6.145, 6.145], "face": "(110)", "cells_in_the_ending": 1, "outer_planes_before_relaxing": "PbSe, PbSe at 2.2 Å", "on_the_relaxed_bare_face": "each element's outermost atom lies at a depth of 0.0 Å for Se and 0.0 Å for Pb", "note": "The lattice lengths are the unstrained crystal's, and the bare levels the strained film's.", "hse06_gap_eV": 0.15, "r2scan_rvv10_gap_without_spin_orbit_coupling_eV": 0.57, "spin_orbit_coupling_included": true, "bare_ionisation_energy_eV": 4.69, "bare_electron_affinity_eV": 4.54}, "fit": "3 cells of PbSe(110) on 2 of Ga₂AsP(112), with [1-1-2] along [11-1], in 86.8 Å² and 162 atoms; the film is strained by +4.2% and +4.0% in the plane and −3.4% along its normal", "values": {"valence_offset_eV": 0.2, "conduction_offset_eV": -1.41, "work_of_separation_J_per_m2": 0.57, "shortest_distance_across_A": 2.28, "interface_dipole_eV": -0.5, "alignment": "straddling (type I), with the lower conduction edge in PbSe and the higher valence edge in PbSe"}, "standard_errors": {}, "definitions": {"valence_offset_eV": "The film's valence edge less the substrate's.", "conduction_offset_eV": "The film's conduction edge less the substrate's.", "work_of_separation_J_per_m2": "The energy to part the interface into two relaxed slabs, with the film still strained.", "shortest_distance_across_A": "The shortest distance between an atom of the substrate and one of the film.", "interface_dipole_eV": "How far joining raises the film's levels against the substrate's, from where a common vacuum level puts them."}, "search": ["the learned potential PET-MAD, with D3's dispersion, relaxed 32 placings, and has a work of separation of 0.46 J/m² for this one", "Ga₂AsP ends, before relaxing and in one cell of its face, in Ga₂AsP, Ga₂AsP at 2.0 Å", "PbSe ends, before relaxing and in one cell of its face, in PbSe, PbSe at 2.2 Å", "Ga₂AsP's indices are on its ordered cell's axes, and its (112) is the (110) face of its parent zincblende"], "other_endings": [], "bonding": "shortest distance across 2.28 Å (Se–P, the film's atom first); contacts within 1.17 times their covalent radii and 0.7 Å of both atoms' shortest: Se–P 1.2 per nm² at 2.28 Å, Se–Ga 2.3 per nm² at 2.42–2.49 Å, Pb–Ga 1.2 per nm² at 2.83 Å, Pb–P 1.2 per nm² at 2.84 Å, Pb–As 2.3 per nm² at 2.89–2.97 Å", "structure": {"cell_A": [[0.0, 7.845, 0.0], [-11.065, 0.0, 0.0], [0.0, 0.0, 60.48]], "symbols": "Ga As P Ga Ga As P Ga Ga As P Ga Ga As P Ga Ga As P Ga Ga As P Ga Ga As P Ga Ga As P Ga Ga As P Ga Ga As P Ga Ga As P Ga Ga As P Ga Ga As P Ga Ga As P Ga Ga As P Ga Ga As P Ga Ga As P Ga Ga As P Ga Ga As P Ga Ga As P Ga Ga As P Ga Ga As P Ga Ga As P Ga Ga As P Ga Pb Se Pb Se Pb Se Pb Se Pb Se Pb Se Pb Se Pb Se Pb Se Pb Se Pb Se Pb Se Pb Se Pb Se Pb Se Pb Se Pb Se Pb Se Pb Se Pb Se Pb Se Pb Se Pb Se Pb Se Pb Se Pb Se Pb Se Pb Se Pb Se Pb Se Pb Se Pb Se Pb Se", "substrate_atoms": 96, "positions_from_the_learned_potential_A": [[-3.71, 3.82, 8.36], [-2.58, 5.83, 7.69], [-2.62, 1.84, 7.81], [-3.8, 7.78, 8.4], [-1.37, 1.84, 9.83], [-5.54, 3.85, 9.92], [-5.54, 7.76, 9.96], [-1.41, 5.85, 9.86], [-4.12, 7.74, 11.88], [-2.74, 1.89, 11.87], [-2.75, 5.8, 11.86], [-4.15, 3.88, 11.92], [-1.38, 5.77, 13.81], [-5.53, 7.76, 13.84], [-5.53, 3.84, 13.84], [-1.38, 1.92, 13.88], [-4.15, 3.82, 15.77], [-2.77, 5.81, 15.8], [-2.77, 1.89, 15.8], [-4.15, 7.81, 15.84], [-1.38, 1.87, 17.73], [-5.53, 3.86, 17.76], [-5.53, 7.78, 17.76], [-1.38, 5.86, 17.8], [-4.15, 7.76, 19.69], [-2.77, 1.91, 19.72], [-2.77, 5.83, 19.72], [-4.15, 3.91, 19.76], [-1.38, 5.81, 21.65], [-5.53, 7.8, 21.69], [-5.53, 3.88, 21.69], [-1.38, 1.96, 21.72], [-4.15, 3.86, 23.61], [-2.77, 5.85, 23.65], [-2.77, 1.93, 23.65], [-4.15, 0.0, 23.68], [-1.39, 1.9, 25.58], [-5.52, 3.88, 25.59], [-5.54, 7.83, 25.62], [-1.36, 5.89, 25.61], [-4.19, 7.78, 27.57], [-2.72, 1.9, 27.62], [-2.78, 5.88, 27.47], [-4.05, 3.91, 27.52], [-1.42, 5.89, 29.36], [-5.34, 7.79, 29.75], [-5.48, 3.89, 29.38], [-1.43, 1.86, 29.72], [-9.24, 3.82, 8.36], [-8.11, 5.83, 7.69], [-8.15, 1.84, 7.81], [-9.33, 7.78, 8.4], [-6.9, 1.84, 9.83], [-0.01, 3.85, 9.92], [-0.0, 7.76, 9.96], [-6.94, 5.85, 9.86], [-9.65, 7.74, 11.88], [-8.27, 1.89, 11.87], [-8.28, 5.8, 11.86], [-9.68, 3.88, 11.92], [-6.92, 5.77, 13.81], [-11.07, 7.76, 13.84], [-0.0, 3.84, 13.84], [-6.92, 1.92, 13.88], [-9.68, 3.82, 15.77], [-8.3, 5.81, 15.8], [-8.3, 1.89, 15.8], [-9.68, 7.81, 15.84], [-6.92, 1.87, 17.73], [-0.0, 3.86, 17.76], [-11.07, 7.78, 17.76], [-6.92, 5.86, 17.8], [-9.68, 7.76, 19.69], [-8.3, 1.91, 19.72], [-8.3, 5.83, 19.72], [-9.68, 3.91, 19.76], [-6.92, 5.81, 21.65], [-11.07, 7.8, 21.69], [-0.0, 3.88, 21.69], [-6.92, 1.96, 21.72], [-9.68, 3.86, 23.61], [-8.3, 5.85, 23.65], [-8.3, 1.93, 23.65], [-9.68, 0.0, 23.68], [-6.94, 1.9, 25.59], [-11.05, 3.88, 25.65], [-0.01, 7.82, 25.57], [-6.9, 5.88, 25.61], [-9.74, 7.8, 27.51], [-8.32, 1.91, 27.62], [-8.35, 5.88, 27.53], [-9.67, 3.91, 27.69], [-6.58, 5.88, 29.02], [-10.98, 7.78, 29.56], [-0.15, 3.9, 29.57], [-6.73, 1.9, 29.44], [-8.95, 7.05, 52.78], [-7.35, 1.48, 52.79], [-9.08, 2.94, 50.94], [-10.96, 0.27, 50.95], [-9.14, 6.78, 48.58], [-7.09, 1.84, 48.57], [-9.03, 3.01, 46.55], [-10.88, 0.39, 46.55], [-9.03, 6.93, 44.45], [-7.19, 1.7, 44.45], [-9.03, 3.01, 42.35], [-10.88, 0.39, 42.35], [-9.03, 6.93, 40.25], [-7.19, 1.7, 40.25], [-9.03, 3.01, 38.15], [-10.88, 0.39, 38.15], [-9.04, 6.77, 36.08], [-7.07, 1.81, 35.98], [-9.17, 2.82, 33.88], [-0.02, 0.5, 33.55], [-9.18, 7.23, 31.7], [-7.22, 1.95, 31.93], [-1.57, 1.82, 52.78], [-11.04, 4.09, 52.79], [-1.71, 5.56, 50.94], [-3.59, 2.88, 50.95], [-1.76, 1.55, 48.58], [-10.78, 4.46, 48.57], [-1.65, 5.62, 46.55], [-3.5, 3.01, 46.55], [-1.65, 1.7, 44.45], [-10.88, 4.32, 44.45], [-1.65, 5.62, 42.35], [-3.5, 3.01, 42.35], [-1.65, 1.7, 40.25], [-10.88, 4.32, 40.25], [-1.65, 5.62, 38.15], [-3.5, 3.01, 38.15], [-1.76, 1.6, 36.07], [-10.76, 4.38, 36.15], [-1.44, 5.45, 33.78], [-3.37, 3.2, 34.07], [-2.81, 0.93, 31.98], [-10.29, 4.42, 31.6], [-5.26, 4.44, 52.78], [-3.66, 6.71, 52.79], [-5.4, 0.33, 50.94], [-7.28, 5.5, 50.95], [-5.45, 4.16, 48.58], [-3.4, 7.07, 48.57], [-5.34, 0.39, 46.55], [-7.19, 5.62, 46.55], [-5.34, 4.32, 44.45], [-3.5, 6.93, 44.45], [-5.34, 0.39, 42.35], [-7.19, 5.62, 42.35], [-5.34, 4.32, 40.25], [-3.5, 6.93, 40.25], [-5.34, 0.39, 38.15], [-7.19, 5.62, 38.15], [-5.35, 4.35, 36.03], [-3.41, 7.01, 35.92], [-5.51, 0.38, 33.96], [-7.18, 5.79, 34.01], [-5.27, 4.36, 32.11], [-2.81, 5.94, 31.32]], "relaxed_positions_A": [[-3.71, 3.82, 8.36], [-2.58, 5.83, 7.69], [-2.62, 1.84, 7.81], [-3.8, 7.78, 8.4], [-1.37, 1.84, 9.83], [-5.54, 3.85, 9.92], [-5.54, 7.76, 9.96], [-1.41, 5.85, 9.86], [-4.12, 7.74, 11.88], [-2.74, 1.89, 11.87], [-2.75, 5.8, 11.86], [-4.15, 3.88, 11.92], [-1.38, 5.77, 13.81], [-5.53, 7.76, 13.84], [-5.53, 3.84, 13.84], [-1.38, 1.92, 13.88], [-4.15, 3.82, 15.77], [-2.77, 5.81, 15.8], [-2.77, 1.89, 15.8], [-4.15, 7.81, 15.84], [-1.38, 1.87, 17.73], [-5.53, 3.86, 17.76], [-5.53, 7.78, 17.76], [-1.38, 5.86, 17.8], [-4.15, 7.76, 19.69], [-2.77, 1.91, 19.72], [-2.77, 5.83, 19.72], [-4.15, 3.91, 19.76], [-1.38, 5.81, 21.65], [-5.53, 7.8, 21.69], [-5.53, 3.88, 21.69], [-1.38, 1.96, 21.72], [-4.15, 3.86, 23.61], [-2.77, 5.85, 23.65], [-2.77, 1.93, 23.65], [-4.15, 0.0, 23.68], [-1.37, 1.91, 25.57], [-5.53, 3.88, 25.6], [-5.56, 7.83, 25.59], [-1.35, 5.9, 25.61], [-4.16, 7.81, 27.49], [-2.7, 1.92, 27.58], [-2.77, 5.9, 27.48], [-4.06, 3.93, 27.52], [-1.43, 5.91, 29.41], [-5.36, 7.85, 29.62], [-5.43, 3.9, 29.43], [-1.47, 1.86, 29.74], [-9.24, 3.82, 8.36], [-8.11, 5.83, 7.69], [-8.15, 1.84, 7.81], [-9.33, 7.78, 8.4], [-6.9, 1.84, 9.83], [-0.01, 3.85, 9.92], [-0.0, 7.76, 9.96], [-6.94, 5.85, 9.86], [-9.65, 7.74, 11.88], [-8.27, 1.89, 11.87], [-8.28, 5.8, 11.86], [-9.68, 3.88, 11.92], [-6.92, 5.77, 13.81], [-11.07, 7.76, 13.84], [0.0, 3.84, 13.84], [-6.92, 1.92, 13.88], [-9.68, 3.82, 15.77], [-8.3, 5.81, 15.8], [-8.3, 1.89, 15.8], [-9.68, 7.81, 15.84], [-6.92, 1.87, 17.73], [0.0, 3.86, 17.76], [-11.07, 7.78, 17.76], [-6.92, 5.86, 17.8], [-9.68, 7.76, 19.69], [-8.3, 1.91, 19.72], [-8.3, 5.83, 19.72], [-9.68, 3.91, 19.76], [-6.92, 5.81, 21.65], [-11.07, 7.8, 21.69], [0.0, 3.88, 21.69], [-6.92, 1.96, 21.72], [-9.68, 3.86, 23.61], [-8.3, 5.85, 23.65], [-8.3, 1.93, 23.65], [-9.68, 0.0, 23.68], [-6.96, 1.91, 25.61], [-11.04, 3.9, 25.65], [0.01, 7.83, 25.59], [-6.91, 5.88, 25.63], [-9.76, 7.81, 27.57], [-8.34, 1.92, 27.65], [-8.35, 5.88, 27.57], [-9.71, 3.92, 27.72], [-6.58, 5.86, 29.06], [-11.0, 7.8, 29.63], [-0.18, 3.92, 29.6], [-6.76, 1.97, 29.48], [-8.88, 7.05, 52.79], [-7.28, 1.47, 52.8], [-9.01, 2.94, 50.95], [-10.9, 0.26, 50.96], [-9.07, 6.77, 48.59], [-7.02, 1.84, 48.58], [-8.96, 3.0, 46.56], [-10.81, 0.39, 46.56], [-8.96, 6.92, 44.46], [-7.12, 1.69, 44.46], [-8.96, 3.0, 42.36], [-10.81, 0.39, 42.36], [-8.96, 6.92, 40.26], [-7.12, 1.69, 40.26], [-8.96, 3.0, 38.16], [-10.81, 0.39, 38.16], [-9.1, 6.84, 36.03], [-7.1, 1.8, 36.02], [-9.13, 2.82, 33.96], [0.32, 0.35, 33.79], [-9.09, 7.17, 31.7], [-7.2, 1.94, 31.93], [-1.5, 1.82, 52.79], [-10.97, 4.09, 52.8], [-1.64, 5.55, 50.95], [-3.52, 2.88, 50.96], [-1.69, 1.54, 48.59], [-10.71, 4.45, 48.58], [-1.58, 5.62, 46.56], [-3.43, 3.0, 46.56], [-1.58, 1.69, 44.46], [-10.81, 4.31, 44.46], [-1.58, 5.62, 42.36], [-3.43, 3.0, 42.36], [-1.58, 1.69, 40.26], [-10.81, 4.31, 40.26], [-1.58, 5.62, 38.16], [-3.43, 3.0, 38.16], [-1.71, 1.61, 36.06], [-10.74, 4.33, 36.15], [-1.45, 5.43, 33.85], [-3.31, 3.11, 34.06], [-3.36, 0.92, 31.62], [-10.25, 4.39, 31.59], [-5.19, 4.43, 52.79], [-3.59, 6.7, 52.8], [-5.33, 0.32, 50.95], [-7.21, 5.49, 50.96], [-5.38, 4.16, 48.59], [-3.33, 7.06, 48.58], [-5.27, 0.39, 46.56], [-7.12, 5.62, 46.56], [-5.27, 4.31, 44.46], [-3.43, 6.92, 44.46], [-5.27, 0.39, 42.36], [-7.12, 5.62, 42.36], [-5.27, 4.31, 40.26], [-3.43, 6.92, 40.26], [-5.27, 0.39, 38.16], [-7.12, 5.62, 38.16], [-5.33, 4.31, 36.07], [-3.36, 6.97, 35.9], [-5.53, 0.31, 34.02], [-7.19, 5.74, 34.01], [-5.26, 4.32, 32.23], [-2.83, 5.99, 31.38]], "largest_force_eV_per_A": 0.048}, "notes_on_the_results": {"warnings": ["Spin–orbit coupling may close or invert PbSe's gap, so its edges may be out by a few tenths of an eV.", "The joined cell has rearranged, moving an atom of Pb in PbSe by 2.0 Å, and another search could end elsewhere.", "The comparison with measurements had no search of the whole zone, and took every spin–orbit shift from r²SCAN, so it doesn't test how the edges of PbSe are found here."]}, "run_times": ["structure search with the learned potential PET-MAD and D3 (162 atoms): 316 s on 16 vCPUs (AMD EPYC).", "r²SCAN+rVV10 potentials and edges of a bulk crystal in our DFT code, 2 runs (2 to 4 atoms): 4 to 7 s each on 16 vCPUs (AMD EPYC, Intel Xeon).", "HSE06 band edges of a bulk crystal in our DFT code, 2 runs (2 to 4 atoms): 6 s each on 16 vCPUs (AMD EPYC).", "r²SCAN+rVV10 relaxation of a slab in our DFT code, 3 runs (66 to 162 atoms): 60 to 1,053 s each on 16 vCPUs (AMD EPYC, Intel Xeon).", "r²SCAN+rVV10 single point of a slab in our DFT code, 3 runs (66 to 162 atoms): 55 to 807 s each on 16 vCPUs (AMD EPYC, Intel Xeon).", "HSE06 band edges of Ga₂AsP, at listed points and over the zone, in our DFT code (4 atoms): 11 s on 16 vCPUs (Intel Xeon).", "HSE06 band edges of PbSe, at listed points and over the zone, in our DFT code (2 atoms): 9 s on 16 vCPUs (Intel Xeon).", "HSE06 band edges of PbSe over the zone, without and with spin–orbit coupling, each started from r²SCAN, in our DFT code (2 atoms): 41 s on 16 vCPUs (Intel Xeon)."]}